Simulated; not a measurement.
{"series": "The ideal strength of spinel crystals in tension along [1 1 0]", "what_changes": "the crystal", "about": "These values are gathered from the members' own records, and the series may have further members that aren't given here. A pair of members is compared in the methods that have both. The methods disagree on it if two put it in opposite orders, each by more than any stated margin, and it's otherwise too close to tell if one is within that margin. Signs are counted likewise. A percentage is null where the mean size is within the margin. Agreement between methods doesn't show that they're right.", "quantities": [{"quantity": "the peak stress, in GPa", "methods_and_checks": ["The ideal strength is the first peak of the true stress against the engineering strain, along a path that keeps the cell's periodicity and the symmetry that the load leaves. It is an upper bound for a crystal with no defects, and real ones usually fail far below it. Each functional followed its own path in VASP 6.6.1 (a patched build), but any value of HSE06's is an estimate from a single point. On the cases calculated so far, the main method missed its check against published measurements, most of them taken from abstracts or at second hand: the limit in tension should be at least the strength of the best whiskers, nanowires and sheets, and was 2.4 times that at the median of 31 axes. But it was over 10% below in 5, mostly fcc metals along [1 1 0], whose measurements are themselves doubtful. Over all, the order was right in 84% of the pairs whose measurements differ by over 30%."], "members": [{"member": "spinel MgAl2O4", "note": "In r²SCAN the path becomes unstable at about 15.6% strain and 24.9 GPa, which is 76% of its highest stress, by a soft phonon at Γ. Beyond that the crystal would leave this path. It may fail there, or turn into a less symmetric form that carries more, which wasn't followed.", "r2SCAN": 32.7, "PBEsol": 30.5, "RPBE": 26.2, "HSE06": 32.1}, {"member": "spinel ZnGa2O4", "r2SCAN": 23.0, "PBEsol": 21.9, "RPBE": 18.3, "HSE06": 23.5}], "agreement": {"margin": 0.2, "all methods": {"on_each_member's_sign": {"agree": 2, "disagree": 0}, "on_each_pair's_order": {"agree": 1, "disagree": 0}}, "PBEsol against r2SCAN": {"on_each_member's_sign": {"agree": 2, "disagree": 0}, "on_each_pair's_order": {"agree": 1, "disagree": 0}, "mean_difference": -1.65, "mean_absolute_difference_as_percent_of_the_mean_size": 5.9, "mean_absolute_difference_in_changes_between_members_as_percent_of_their_mean_size": 11.3}, "RPBE against r2SCAN": {"on_each_member's_sign": {"agree": 2, "disagree": 0}, "on_each_pair's_order": {"agree": 1, "disagree": 0}, "mean_difference": -5.6, "mean_absolute_difference_as_percent_of_the_mean_size": 20.1, "mean_absolute_difference_in_changes_between_members_as_percent_of_their_mean_size": 18.6}, "HSE06 against r2SCAN": {"on_each_member's_sign": {"agree": 2, "disagree": 0}, "on_each_pair's_order": {"agree": 1, "disagree": 0}, "mean_difference": -0.05, "mean_absolute_difference_as_percent_of_the_mean_size": 2.0, "mean_absolute_difference_in_changes_between_members_as_percent_of_their_mean_size": 11.3}}}, {"quantity": "the strain at the peak, in per cent", "methods_and_checks": ["The ideal strength is the first peak of the true stress against the engineering strain, along a path that keeps the cell's periodicity and the symmetry that the load leaves. It is an upper bound for a crystal with no defects, and real ones usually fail far below it. Each functional followed its own path in VASP 6.6.1 (a patched build), but any value of HSE06's is an estimate from a single point. On the cases calculated so far, the main method missed its check against published measurements, most of them taken from abstracts or at second hand: the limit in tension should be at least the strength of the best whiskers, nanowires and sheets, and was 2.4 times that at the median of 31 axes. But it was over 10% below in 5, mostly fcc metals along [1 1 0], whose measurements are themselves doubtful. Over all, the order was right in 84% of the pairs whose measurements differ by over 30%."], "members": [{"member": "spinel MgAl2O4", "note": "In r²SCAN the path becomes unstable at about 15.6% strain and 24.9 GPa, which is 76% of its highest stress, by a soft phonon at Γ. Beyond that the crystal would leave this path. It may fail there, or turn into a less symmetric form that carries more, which wasn't followed.", "r2SCAN": 32.5, "PBEsol": 32.5, "RPBE": 32.5}, {"member": "spinel ZnGa2O4", "r2SCAN": 16.7, "PBEsol": 16.5, "RPBE": 17.5}], "agreement": {"margin": 2.0, "all methods": {"on_each_member's_sign": {"agree": 2, "disagree": 0}, "on_each_pair's_order": {"agree": 1, "disagree": 0}}, "PBEsol against r2SCAN": {"on_each_member's_sign": {"agree": 2, "disagree": 0}, "on_each_pair's_order": {"agree": 1, "disagree": 0}, "mean_difference": -0.1, "mean_absolute_difference_as_percent_of_the_mean_size": 0.4, "mean_absolute_difference_in_changes_between_members_as_percent_of_their_mean_size": 1.3}, "RPBE against r2SCAN": {"on_each_member's_sign": {"agree": 2, "disagree": 0}, "on_each_pair's_order": {"agree": 1, "disagree": 0}, "mean_difference": 0.4, "mean_absolute_difference_as_percent_of_the_mean_size": 1.6, "mean_absolute_difference_in_changes_between_members_as_percent_of_their_mean_size": 5.1}}}]}